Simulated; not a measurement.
{"formula": "Ti4Ru7Ge6", "space_group": "Im-3m", "property": "plasma frequency and Fermi velocity", "method": {"name": "r²SCAN", "program": "The DFT code and BoltzTraP2 26.3.1", "known_error": "In our tests on 28 metals, its plasma frequencies missed the measured ones by 13% in the median and were mostly too high, most of all in the magnets Fe and FeSn, at 1.7 and 2.6 times the measured."}, "notes": ["BoltzTraP2 interpolated the bands from 95 irreducible k-points. The sums over the Fermi surface are at 300 K, without spin–orbit coupling. The plasma frequency is Drude's, unscreened. All electrons are taken to have one mean free path λ, which isn't calculated. Correlations that make electrons heavier are left out."], "caution": "Some of these results are doubtful; see the notes after them.", "values": {"plasma_frequency_eV": 0.49, "rms_fermi_velocity_1e5_m_per_s": 1.56, "resistivity_times_mean_free_path_1e-16_ohm_m2": 342}, "structure": {"cell": {"a": 7.958}, "sites": [["Ti", "8c", 0.25, 0.25, 0.25], ["Ru", "2a", 0, 0, 0], ["Ru", "12d", 0.25, 0, 0.5], ["Ge", "12e", 0.3056, 0, 0]], "relaxed_in": "r²SCAN", "starting_structure": "a guess, made by putting other elements into a known structure and scaling its cell"}, "ground_state": {"method": "r²SCAN", "program": "dft", "energy_above_hull_meV_per_atom": 162, "magnetic_order": "none"}, "notes_on_the_results": {"notes": ["On their own k-mesh, these sums have 0.056 states per eV and atom at the Fermi level.", "In this method it has few carriers, whose number rests on a slight overlap of the bands, so these figures are only rough.", "The remaining notes are on the crystal's structure and ground state.", "The ground state's bands, in r²SCAN, touch or overlap only slightly, and that functional can close a real gap."]}, "run_times": {"this_property": ["r²SCAN single point with band energies (17 atoms, 6×6×6 k-mesh, bands at 20 k-points): 24 s on 4 vCPUs (Intel Xeon).", "r²SCAN single point with band energies, 4 runs (17 atoms, 6×6×6 k-mesh): from 5 s (bands at 47 k-points) to 55 s (bands at 320 k-points) on 16 vCPUs, summing to 1.9 min.", "BoltzTraP2, band interpolation and Boltzmann transport, 3 runs (17 atoms, 13 bands): from 4 s (47 irreducible k-points) to 5 s (95 irreducible k-points) on 4 vCPUs (AMD EPYC), summing to 14 s.", "Together these used 33 vCPU-minutes."]}}